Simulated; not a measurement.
{"material": "P4₂/mnm TiO₂(100) on Fddd RuAl₂(111)", "family": "junctions of semiconductors and insulators", "design": {"substrate": "RuAl2", "film": "TiO2", "fit": 1}, "method": "One abrupt interface between two stoichiometric slabs in vacuum, at 0 K, with the film strained to the substrate. Indices are on the axes of each space group's standard setting. Each crystal was relaxed beforehand in r²SCAN+rVV10 in VASP. The learned potential PET-MAD ranked its faces and endings, and with D3 chose the arrangement, and but for magnetic metals and some other magnets set the film's thinning and inner displacements and each slab's far face, which DFT holds as they are. r²SCAN+rVV10 in our DFT code (PAW, 480 eV, dipole correction) relaxed up to 6 Å on each side of the interface, and the same atoms of each slab alone, for up to three pairs of endings. The values are those of the pair with the highest work of separation less the cost of its two cuts, which is the potential's less what the bare slabs gain in DFT. Band edges are those of the unstrained bulk crystals in HSE06, plus any spin–orbit shift from r²SCAN in VASP, lined up by the atoms' potentials in each slab's middle, and followed to the interface along any field there.", "check_against_measurements": {"summary": "The valence offsets were compared with published measurements on 103 pairs, whatever face was measured, and the conduction offsets on 40, many of them derived from measured gaps. They were 0.91 and 0.93 eV off (root mean square). Half of the valence offsets were within 0.38 eV, but 19 missed by over 1 eV, and the worst by 3.9 eV. Sorted afterwards, those with a face that is said to be made neutral by a partly filled plane, or with a warning of a field, did no better than predicting no change, and those with a gap of over 6 eV were about 1.2 eV off. The work and the dipole are unchecked. About a fifth of the library was added after this comparison: most of its magnets, ordered alloys and semimetals, every crystal of over 24 atoms, and those with Pr, Nd or a noble gas.", "properties": {"valence offset": {"bar": "missed, with a mean error in a change of 0.92 eV, against a bar of 0.35 and 1.76 for predicting no change", "least_change_taken_as_resolved": "0.95 eV"}, "conduction offset": {"bar": "missed, with a mean error in a change of 0.70 eV, against a bar of 0.35 and 1.42 for predicting no change", "least_change_taken_as_resolved": "0.95 eV"}}}, "warnings": ["Nothing tests how far the two crystals would react in time, or whether this interface could be grown. Other faces, endings or oxygen contents can give very different values."], "caution": "Some of these results are doubtful; see the notes after them.", "substrate": {"formula": "RuAl2", "space_group": "Fddd", "lattice_lengths_A": [4.699, 7.963, 8.772], "face": "(111)", "cells_in_the_ending": 1, "outer_planes_before_relaxing": "Al, RuAl at 1.1 Å, RuAl at 2.3 Å", "on_the_relaxed_bare_face": "each element's outermost atom lies at a depth of 0.0 Å for Al and 1.1 Å for Ru", "hse06_gap_eV": 0.59, "r2scan_rvv10_gap_without_spin_orbit_coupling_eV": 0.18, "spin_orbit_coupling_included": true, "bare_ionisation_energy_eV": 4.01, "bare_electron_affinity_eV": 3.42}, "film": {"formula": "TiO2", "space_group": "P4_2/mnm", "lattice_lengths_A": [4.587, 4.587, 2.957], "face": "(100)", "cells_in_the_ending": 1, "outer_planes_before_relaxing": "O, Ti at 0.9 Å, O at 1.8 Å, O at 2.3 Å", "on_the_relaxed_bare_face": "each element's outermost atom lies at a depth of 0.0 Å for O and 0.9 Å for Ti", "note": "The lattice lengths are the unstrained crystal's, and the bare levels the strained film's.", "hse06_gap_eV": 3.37, "r2scan_rvv10_gap_without_spin_orbit_coupling_eV": 2.21, "spin_orbit_coupling_included": false, "bare_ionisation_energy_eV": 8.32, "bare_electron_affinity_eV": 4.95}, "fit": "5 cells of TiO₂(100) on 3 of RuAl₂(111), with [01-2] along [2-1-1], in 67.0 Å² and 228 atoms; the film is strained by +1.4% and −2.6% in the plane and +1.0% along its normal", "values": {"valence_offset_eV": -3.55, "conduction_offset_eV": -0.77, "work_of_separation_J_per_m2": 1.58, "shortest_distance_across_A": 1.76, "interface_dipole_eV": 0.76, "alignment": "a broken gap (type III), with the lower conduction edge in TiO₂ and the higher valence edge in RuAl₂"}, "standard_errors": {"valence_offset_eV": 0.2, "conduction_offset_eV": 0.2, "interface_dipole_eV": 0.2}, "definitions": {"valence_offset_eV": "The film's valence edge less the substrate's.", "conduction_offset_eV": "The film's conduction edge less the substrate's.", "work_of_separation_J_per_m2": "The energy to part the interface into two relaxed slabs, with the film still strained.", "shortest_distance_across_A": "The shortest distance between an atom of the substrate and one of the film.", "interface_dipole_eV": "How far joining raises the film's levels against the substrate's, from where a common vacuum level puts them.", "standard_errors": "Rough allowances for tied endings, a field in a slab, charge in r²SCAN's bands or a semimetal's gap on the k-mesh. They aren't statistical, and leave out the method's own error."}, "search": ["the learned potential PET-MAD, with D3's dispersion, relaxed 32 placings, and has a work of separation of 1.96 J/m² for this one", "RuAl₂ ends, before relaxing and in one cell of its face, in Al, RuAl at 1.1 Å, RuAl at 2.3 Å", "TiO₂ ends, before relaxing and in one cell of its face, in O, Ti at 0.9 Å, O at 1.8 Å, O at 2.3 Å"], "other_endings": [], "bonding": "shortest distance across 1.76 Å (O–Al, the film's atom first); contacts within 1.17 times their covalent radii and 0.7 Å of both atoms' shortest: O–Al 10.4 per nm² at 1.76–2.03 Å, O–Ru 3.0 per nm² at 2.22–2.34 Å, Ti–Ru 1.5 per nm² at 2.95 Å, Ti–Al 1.5 per nm² at 3.10 Å", "structure": {"cell_A": [[5.817, 4.83, 0.0], [-8.052, 4.83, 0.0], [0.0, 0.0, 53.76]], "symbols": "Al Al Ru Ru Al Al Al Al Ru Ru Al Al Al Al Ru Ru Al Al Al Al Ru Ru Al Al Al Al Ru Ru Al Al Al Al Ru Ru Al Al Al Al Ru Ru Al Al Al Al Ru Ru Al Al Al Al Ru Ru Al Al Al Al Ru Ru Al Al Al Al Ru Ru Al Al Al Al Ru Ru Al Al Al Al Ru Ru Al Al Al Al Ru Ru Al Al Al Al Ru Ru Al Al Al Al Ru Ru Al Al Al Al Ru Ru Al Al Al Al Ru Ru Al Al O Ti O O Ti O O Ti O O Ti O O Ti O O Ti O O Ti O O Ti O O Ti O O Ti O O Ti O O Ti O O Ti O O Ti O O Ti O O Ti O O Ti O O Ti O O Ti O O Ti O O Ti O O Ti O O Ti O O Ti O O Ti O O Ti O O Ti O O Ti O O Ti O O Ti O O Ti O O Ti O O Ti O O Ti O O Ti O O Ti O O Ti O O Ti O O Ti O O Ti O", "substrate_atoms": 108, "positions_from_the_learned_potential_A": [[-0.75, 7.77, 6.64], [0.57, 5.03, 7.26], [1.53, 7.37, 7.69], [-6.57, 4.47, 8.66], [-0.77, 6.69, 8.91], [-4.29, 3.95, 9.76], [-3.06, 6.21, 10.13], [-0.76, 8.19, 11.03], [-0.81, 5.64, 11.37], [-4.31, 2.8, 12.26], [-3.18, 5.08, 12.55], [-0.86, 7.07, 13.47], [-5.45, 4.5, 13.81], [1.48, 6.49, 14.73], [-2.0, 8.77, 15.02], [-0.89, 5.93, 15.94], [-5.56, 3.38, 16.23], [-3.25, 5.38, 17.15], [-2.03, 7.64, 17.48], [-5.53, 4.8, 18.4], [0.23, 7.08, 18.69], [-2.08, 9.07, 19.61], [-2.13, 6.52, 19.9], [-5.64, 3.68, 20.82], [0.21, 5.94, 21.16], [-2.1, 7.93, 22.08], [-2.16, 5.38, 22.37], [0.15, 7.37, 23.26], [-4.54, 4.84, 23.6], [-2.22, 6.78, 24.5], [-6.81, 4.19, 24.86], [0.1, 6.3, 25.84], [-4.51, 3.68, 25.9], [-2.16, 5.58, 26.97], [-1.42, 7.92, 27.46], [-0.0, 4.9, 28.13], [2.68, 2.94, 6.64], [-4.06, 5.03, 7.26], [-3.09, 7.37, 7.69], [2.68, 4.47, 8.66], [-5.39, 6.69, 8.91], [-3.1, 8.78, 9.76], [0.37, 1.38, 10.13], [2.67, 3.36, 11.03], [-5.43, 5.64, 11.37], [-3.12, 7.63, 12.26], [0.25, 0.25, 12.55], [2.57, 2.24, 13.47], [3.79, 4.5, 13.81], [-3.14, 6.49, 14.73], [1.43, 3.94, 15.02], [-5.51, 5.93, 15.94], [3.68, 3.38, 16.23], [0.18, 0.55, 17.15], [1.4, 2.81, 17.48], [3.71, 4.8, 18.4], [-4.39, 7.08, 18.69], [1.35, 4.24, 19.61], [1.29, 1.69, 19.9], [3.61, 3.68, 20.82], [-4.41, 5.94, 21.16], [1.33, 3.1, 22.08], [-6.78, 5.38, 22.37], [-4.47, 7.37, 23.26], [4.72, 4.83, 23.59], [1.21, 1.94, 24.5], [2.43, 4.21, 24.87], [-4.51, 6.31, 25.79], [-3.34, 8.54, 25.91], [-6.8, 5.65, 26.91], [2.04, 3.16, 27.4], [-4.65, 4.96, 27.95], [-1.94, 2.94, 6.64], [5.19, 5.03, 7.26], [0.34, 2.54, 7.69], [-1.95, 4.47, 8.66], [-1.96, 1.86, 8.91], [0.33, 3.95, 9.76], [1.56, 6.21, 10.13], [-1.95, 3.36, 11.03], [3.82, 5.64, 11.37], [0.31, 2.8, 12.26], [1.45, 5.08, 12.55], [-2.06, 2.24, 13.47], [-0.83, 4.5, 13.81], [0.29, 1.66, 14.73], [-3.2, 3.94, 15.02], [3.74, 5.93, 15.94], [-0.94, 3.38, 16.23], [1.37, 5.38, 17.15], [-3.22, 2.81, 17.48], [-0.91, 4.8, 18.4], [-0.96, 2.25, 18.69], [-3.27, 4.24, 19.61], [2.49, 6.52, 19.9], [-1.02, 3.68, 20.82], [-0.99, 1.11, 21.16], [-3.3, 3.1, 22.08], [2.47, 5.38, 22.37], [-1.04, 2.53, 23.25], [0.11, 4.84, 23.6], [2.42, 6.77, 24.51], [-2.2, 4.23, 24.79], [-1.06, 1.4, 25.8], [0.08, 3.72, 25.89], [2.48, 5.67, 27.04], [-2.34, 3.15, 27.18], [4.61, 4.71, 28.17], [-5.37, 6.07, 47.12], [-4.52, 7.38, 46.17], [-3.7, 5.69, 45.4], [2.41, 2.8, 44.76], [1.03, 1.57, 43.91], [-3.07, 7.09, 43.03], [-5.61, 6.12, 42.47], [-4.43, 7.38, 41.58], [-3.92, 5.73, 40.68], [2.3, 2.83, 40.16], [1.07, 1.59, 39.26], [-3.1, 7.11, 38.37], [-5.65, 6.14, 37.84], [-4.43, 7.38, 36.94], [-3.92, 5.73, 36.05], [2.3, 2.83, 35.52], [1.07, 1.59, 34.63], [-3.14, 7.12, 33.76], [-5.68, 6.1, 33.11], [-4.45, 7.32, 32.37], [-3.76, 5.77, 31.41], [2.55, 2.79, 30.7], [1.01, 1.71, 29.99], [-2.36, 8.27, 29.06], [-0.99, 5.1, 47.12], [-0.13, 6.42, 46.17], [0.69, 4.72, 45.4], [-1.25, 6.66, 44.76], [-2.63, 5.44, 43.91], [1.31, 6.12, 43.03], [-1.23, 5.16, 42.47], [-0.04, 6.42, 41.58], [0.47, 4.76, 40.68], [-1.37, 6.7, 40.16], [-2.59, 5.45, 39.26], [1.28, 6.14, 38.37], [-1.27, 5.17, 37.84], [-0.04, 6.42, 36.94], [0.47, 4.76, 36.05], [-1.37, 6.7, 35.52], [-2.59, 5.45, 34.63], [1.21, 6.17, 33.77], [-1.34, 5.14, 33.12], [-0.04, 6.38, 32.42], [0.58, 4.72, 31.48], [-1.23, 6.47, 30.7], [-2.52, 5.28, 29.89], [1.25, 5.96, 29.03], [3.4, 4.14, 47.12], [4.25, 5.45, 46.17], [-2.98, 8.59, 45.4], [3.13, 5.7, 44.76], [1.75, 4.47, 43.91], [-0.12, 0.33, 43.03], [3.16, 4.19, 42.47], [4.34, 5.45, 41.58], [-3.2, 8.62, 40.68], [3.02, 5.73, 40.16], [1.79, 4.48, 39.26], [-0.15, 0.34, 38.37], [3.11, 4.2, 37.84], [4.34, 5.45, 36.94], [-3.2, 8.62, 36.05], [3.02, 5.73, 35.52], [1.79, 4.48, 34.63], [-0.2, 0.36, 33.75], [3.0, 4.26, 33.08], [4.32, 5.48, 32.4], [-3.17, 8.65, 31.54], [3.27, 5.78, 30.69], [1.95, 4.51, 30.32], [-0.04, 1.12, 28.67], [-0.27, 8.0, 47.12], [-5.23, 4.48, 46.17], [-4.41, 2.79, 45.4], [-6.36, 4.73, 44.76], [-1.92, 8.34, 43.91], [-3.79, 4.19, 43.03], [-0.51, 8.06, 42.47], [-5.14, 4.48, 41.58], [-4.64, 2.83, 40.68], [-6.47, 4.76, 40.16], [-1.88, 8.35, 39.26], [-3.82, 4.21, 38.37], [-0.55, 8.07, 37.84], [-5.14, 4.48, 36.94], [-4.64, 2.83, 36.05], [-6.47, 4.76, 35.52], [-1.88, 8.35, 34.63], [-3.87, 4.19, 33.71], [-0.74, 8.11, 32.86], [-4.97, 4.51, 32.22], [1.23, 7.54, 31.43], [-6.3, 4.89, 30.68], [-1.62, 8.27, 30.75], [-4.12, 4.2, 29.43], [-1.71, 2.21, 47.12], [-0.85, 3.52, 46.17], [-0.03, 1.82, 45.4], [-1.97, 3.77, 44.76], [-3.35, 2.54, 43.91], [0.6, 3.22, 43.03], [-1.95, 2.26, 42.47], [-0.76, 3.52, 41.58], [-0.25, 1.86, 40.68], [-2.08, 3.8, 40.16], [-3.31, 2.55, 39.26], [0.57, 3.24, 38.37], [-1.99, 2.27, 37.84], [-0.76, 3.52, 36.94], [-0.25, 1.86, 36.05], [-2.08, 3.8, 35.52], [-3.31, 2.55, 34.63], [0.52, 3.23, 33.71], [-2.06, 2.32, 33.11], [-0.74, 3.49, 32.33], [-0.16, 1.87, 31.41], [-1.92, 3.7, 30.53], [-3.49, 2.48, 29.91], [0.92, 3.5, 29.01]], "relaxed_positions_A": [[-0.75, 7.77, 6.64], [0.57, 5.03, 7.26], [1.53, 7.37, 7.69], [-6.57, 4.47, 8.66], [-0.77, 6.69, 8.91], [-4.29, 3.95, 9.76], [-3.06, 6.21, 10.13], [-0.76, 8.19, 11.03], [-0.81, 5.64, 11.37], [-4.31, 2.8, 12.26], [-3.18, 5.08, 12.55], [-0.86, 7.07, 13.47], [-5.45, 4.5, 13.81], [1.48, 6.49, 14.73], [-2.0, 8.77, 15.02], [-0.89, 5.93, 15.94], [-5.56, 3.38, 16.23], [-3.25, 5.38, 17.15], [-2.03, 7.64, 17.48], [-5.53, 4.8, 18.4], [0.23, 7.08, 18.69], [-2.08, 9.07, 19.61], [-2.13, 6.52, 19.9], [-5.64, 3.68, 20.82], [0.21, 5.94, 21.16], [-2.1, 7.93, 22.08], [-2.16, 5.38, 22.37], [0.16, 7.38, 23.26], [-4.53, 4.85, 23.59], [-2.21, 6.79, 24.48], [-6.78, 4.2, 24.86], [0.1, 6.32, 25.82], [-4.47, 3.7, 25.92], [-2.17, 5.57, 27.03], [-1.39, 7.93, 27.46], [-0.01, 4.94, 28.15], [2.68, 2.94, 6.64], [-4.06, 5.03, 7.26], [-3.09, 7.37, 7.69], [2.68, 4.47, 8.66], [-5.39, 6.69, 8.91], [-3.1, 8.78, 9.76], [0.37, 1.38, 10.13], [2.67, 3.36, 11.03], [-5.43, 5.64, 11.37], [-3.12, 7.63, 12.26], [0.25, 0.25, 12.55], [2.57, 2.24, 13.47], [3.79, 4.5, 13.81], [-3.14, 6.49, 14.73], [1.43, 3.94, 15.02], [-5.51, 5.93, 15.94], [3.68, 3.38, 16.23], [0.18, 0.55, 17.15], [1.4, 2.81, 17.48], [3.71, 4.8, 18.4], [-4.39, 7.08, 18.69], [1.35, 4.24, 19.61], [1.29, 1.69, 19.9], [3.61, 3.68, 20.82], [-4.41, 5.94, 21.16], [1.33, 3.1, 22.08], [-6.78, 5.38, 22.37], [-4.47, 7.38, 23.27], [4.73, 4.84, 23.58], [1.23, 1.96, 24.49], [2.46, 4.22, 24.88], [-4.5, 6.33, 25.79], [-3.29, 8.56, 25.9], [-6.81, 5.65, 26.95], [2.06, 3.17, 27.41], [-4.63, 4.98, 27.96], [-1.94, 2.94, 6.64], [5.19, 5.03, 7.26], [0.34, 2.54, 7.69], [-1.95, 4.47, 8.66], [-1.96, 1.86, 8.91], [0.33, 3.95, 9.76], [1.56, 6.21, 10.13], [-1.95, 3.36, 11.03], [3.82, 5.64, 11.37], [0.31, 2.8, 12.26], [1.45, 5.08, 12.55], [-2.06, 2.24, 13.47], [-0.83, 4.5, 13.81], [0.29, 1.66, 14.73], [-3.2, 3.94, 15.02], [3.74, 5.93, 15.94], [-0.94, 3.38, 16.23], [1.37, 5.38, 17.15], [-3.22, 2.81, 17.48], [-0.91, 4.8, 18.4], [-0.96, 2.25, 18.69], [-3.27, 4.24, 19.61], [2.49, 6.52, 19.9], [-1.02, 3.68, 20.82], [-0.99, 1.11, 21.16], [-3.3, 3.1, 22.08], [2.47, 5.38, 22.37], [-1.03, 2.54, 23.26], [0.12, 4.85, 23.61], [2.41, 6.79, 24.49], [-2.18, 4.23, 24.79], [-1.05, 1.41, 25.76], [0.1, 3.74, 25.92], [2.47, 5.68, 27.09], [-2.29, 3.15, 27.19], [4.6, 4.7, 28.15], [-5.4, 6.09, 47.17], [-4.54, 7.4, 46.22], [-3.72, 5.71, 45.45], [2.39, 2.82, 44.82], [1.01, 1.59, 43.96], [-3.09, 7.11, 43.08], [-5.64, 6.14, 42.52], [-4.45, 7.4, 41.63], [-3.94, 5.74, 40.74], [2.28, 2.85, 40.21], [1.05, 1.6, 39.31], [-3.12, 7.12, 38.42], [-5.68, 6.15, 37.89], [-4.45, 7.4, 37.0], [-3.94, 5.74, 36.11], [2.28, 2.85, 35.58], [1.05, 1.6, 34.68], [-3.17, 7.14, 33.81], [-5.71, 6.12, 33.19], [-4.46, 7.35, 32.42], [-3.78, 5.79, 31.47], [2.52, 2.81, 30.75], [0.98, 1.74, 30.02], [-2.35, 8.24, 29.06], [-1.01, 5.12, 47.17], [-0.16, 6.43, 46.22], [0.66, 4.74, 45.45], [-1.28, 6.68, 44.82], [-2.66, 5.46, 43.96], [1.29, 6.14, 43.08], [-1.25, 5.18, 42.52], [-0.07, 6.43, 41.63], [0.44, 4.78, 40.74], [-1.39, 6.71, 40.21], [-2.62, 5.47, 39.31], [1.26, 6.16, 38.42], [-1.29, 5.19, 37.89], [-0.07, 6.43, 37.0], [0.44, 4.78, 36.11], [-1.39, 6.71, 35.58], [-2.62, 5.47, 34.68], [1.19, 6.19, 33.83], [-1.36, 5.16, 33.19], [-0.07, 6.41, 32.47], [0.56, 4.75, 31.53], [-1.25, 6.49, 30.78], [-2.55, 5.31, 29.94], [1.26, 6.0, 29.07], [3.37, 4.15, 47.17], [4.23, 5.47, 46.22], [-3.0, 8.6, 45.45], [3.11, 5.71, 44.82], [1.73, 4.49, 43.96], [-0.14, 0.34, 43.08], [3.13, 4.21, 42.52], [4.32, 5.47, 41.63], [-3.22, 8.64, 40.74], [2.99, 5.75, 40.21], [1.77, 4.5, 39.31], [-0.17, 0.36, 38.42], [3.09, 4.22, 37.89], [4.32, 5.47, 37.0], [-3.22, 8.64, 36.11], [2.99, 5.75, 35.58], [1.77, 4.5, 34.68], [-0.23, 0.38, 33.81], [2.98, 4.27, 33.15], [4.3, 5.51, 32.45], [-3.19, 8.67, 31.57], [3.21, 5.82, 30.78], [1.93, 4.53, 30.35], [-0.07, 1.11, 28.72], [-0.3, 8.02, 47.17], [-5.26, 4.5, 46.22], [-4.44, 2.81, 45.45], [-6.38, 4.75, 44.82], [-1.94, 8.35, 43.96], [-3.81, 4.21, 43.08], [-0.54, 8.07, 42.52], [-5.17, 4.5, 41.63], [-4.66, 2.84, 40.74], [-6.49, 4.78, 40.21], [-1.9, 8.37, 39.31], [-3.84, 4.22, 38.42], [-0.58, 8.09, 37.89], [-5.17, 4.5, 37.0], [-4.66, 2.84, 36.11], [-6.49, 4.78, 35.58], [-1.9, 8.37, 34.68], [-3.9, 4.21, 33.77], [-0.76, 8.13, 32.95], [-5.01, 4.54, 32.28], [1.19, 7.57, 31.47], [-6.33, 4.92, 30.74], [-1.66, 8.29, 30.75], [-4.14, 4.22, 29.46], [-1.73, 2.22, 47.17], [-0.87, 3.53, 46.22], [-0.05, 1.84, 45.45], [-1.99, 3.78, 44.82], [-3.37, 2.56, 43.96], [0.57, 3.24, 43.08], [-1.97, 2.28, 42.52], [-0.78, 3.54, 41.63], [-0.27, 1.88, 40.74], [-2.11, 3.81, 40.21], [-3.33, 2.57, 39.31], [0.54, 3.26, 38.42], [-2.01, 2.29, 37.89], [-0.78, 3.54, 37.0], [-0.27, 1.88, 36.11], [-2.11, 3.81, 35.58], [-3.33, 2.57, 34.68], [0.5, 3.25, 33.77], [-2.07, 2.35, 33.18], [-0.76, 3.51, 32.36], [-0.19, 1.87, 31.46], [-1.94, 3.71, 30.59], [-3.51, 2.53, 29.97], [0.89, 3.51, 29.04]], "largest_force_eV_per_A": 0.03}, "notes_on_the_results": {"warnings": ["Alone, the slab of RuAl₂ has states deep in its gap, as a face that isn't fully reconstructed does. Its bare levels, the dipole and the work may therefore be far from a real surface's, and so may the line-up where the crystals hardly bond.", "The slab of TiO₂ carries a field, by which its levels are put 0.30 eV lower at the interface than in its middle. The values are less sure for that.", "In r²SCAN's narrower gaps the two crystals' bands overlap, so charge that passes between them may make the offsets too small.", "The joined cell has rearranged, moving an atom of O in TiO₂ by 1.4 Å, and another search could end elsewhere.", "The crystals have begun to react or mix, and the values include that. These atoms have lost at least half of their shortest bonds to their own crystal, and are bonded to the other: 2 O of TiO₂ (from Ti to Al)."]}, "run_times": ["structure search with the learned potential PET-MAD and D3 (228 atoms): 564 s on 16 vCPUs (AMD EPYC).", "r²SCAN+rVV10 potentials and edges of a bulk crystal in our DFT code, 2 runs (6 atoms): 4 to 6 s each on 16 vCPUs (AMD EPYC).", "HSE06 band edges of a bulk crystal in our DFT code, 2 runs (6 atoms): 6 to 12 s each on 16 vCPUs (AMD EPYC, Intel Xeon).", "r²SCAN+rVV10 relaxation of a slab in our DFT code, 3 runs (108 to 228 atoms): 113 to 431 s each on 16 vCPUs (AMD EPYC, Intel Xeon).", "r²SCAN+rVV10 single point of a slab in our DFT code (228 atoms): 411 s on 60 vCPUs (AMD EPYC).", "r²SCAN+rVV10 single point of a slab in our DFT code, 2 runs (108 to 120 atoms): 78 to 118 s each on 16 vCPUs (AMD EPYC)."]}